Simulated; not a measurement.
{"formula": "BiCm3Ru4O14", "space_group": "C2", "property": "orbital make-up of the electronic states", "method": {"name": "r²SCAN, with Löwdin's projections of the states", "program": "our DFT code", "known_error": "In our tests on 61 crystals, our DFT code and VASP agreed within 0.05 eV on a centre and 1 point on a share nine times in ten, but another choice of orbitals often changes a share by 10 to 60% of itself, and typically moves a centre by 0.1 eV, or by 0.3 for an early metal's d and 0.7 for a metal's p."}, "notes": ["Our DFT code projects the states on free atoms' orbitals, made orthogonal by Löwdin's method, and our own script averages over energy, so counts and shares are approximate.", "A shell's centre is the mean energy of the middle 80% of its filled states, over all its element's atoms, and its marks are the means around their 10% and 90% points. Its count includes its share of the bonds, so a formally empty shell has one too.", "What a shell has below the lowest energy that is counted, as in the 2s bands of N, O and F, is left out, so its count can be short.", "Energies are from the valence-band top, and states are counted down to −12 eV, or −17 for Bi 6s. A shell may have gaps between its marks, so its centre is a mean and needn't be a level. Weight in a distant band can pull a mark far out, and the centre too.", "In reality the 5f states of Cm are much changed by spin–orbit coupling and by correlation, which are left out, so their figures are only a rough guide.", "The shares of the highest filled and the lowest empty state are means over any states that are degenerate with them. Those within 0.3 eV can differ, since a flatter band nearby can outweigh that state.", "The rest of the states lies in shells that aren't named, such as most elements' outer s, or in no orbital, as between the atoms. Most metals' empty p shells aren't projected on, so their neighbours' counts and shares take in part of that weight.", "The d shell of Cm is wide enough to take in part of the neighbours' states, so its weight in the filled states can be too high.", "These states are calculated without spin–orbit coupling, which would split Bi 6p.", "The remaining notes are on the crystal's structure and ground state.", "Nearly all the compounds of Cm from which the hull is built are copies of like elements' compounds, so a missing competing phase is likelier than usual.", "The magnetic orders were compared without spin–orbit coupling, which is strong on Ru, and can change which is lowest.", "r²SCAN can choose the wrong magnetic order, or give one to a crystal that really has none."], "caution": "The crystal's structure or ground state is in some doubt; see the notes after the results.", "values": {"filled_shells": {"Bi 6s": {"electrons_per_atom": 1.8, "centre_eV": -9.25, "lower_mark_eV": -11.0, "upper_mark_eV": -2.3}, "Bi 6p": {"electrons_per_atom": 1.2, "centre_eV": -5.3, "lower_mark_eV": -6.9, "upper_mark_eV": -1.5}, "Cm 6d": {"electrons_per_atom": 1.1, "centre_eV": -4.88, "lower_mark_eV": -6.8, "upper_mark_eV": -2.2}, "Cm 5f": {"electrons_per_atom": 7.1, "centre_eV": -1.99, "lower_mark_eV": -3.5, "upper_mark_eV": -1.2}, "Ru 4d": {"electrons_per_atom": 5.9, "centre_eV": -3.53, "lower_mark_eV": -7.0, "upper_mark_eV": -0.5}, "O 2p": {"electrons_per_atom": 4.8, "centre_eV": -4.4, "lower_mark_eV": -6.7, "upper_mark_eV": -2.0}}, "shares_within_0.3_eV_of_the_valence_band_top_percent": {"Ru 4d": 69, "O 2p": 25, "Cm 5f": 1, "Cm 6d": 1, "Bi 6s": 1, "the rest": 3}, "shares_within_0.3_eV_of_the_conduction_band_bottom_percent": {"Ru 4d": 74, "O 2p": 20, "Bi 6p": 1, "Cm 6d": 1, "Cm 5f": 1, "the rest": 2}, "shares_of_the_highest_filled_state_percent": {"Ru 4d": 71, "O 2p": 24, "Cm 5f": 1, "Cm 6d": 1, "the rest": 2}, "shares_of_the_lowest_empty_state_percent": {"Ru 4d": 73, "O 2p": 21, "Cm 5f": 1, "Bi 6s": 1, "Cm 6d": 1, "the rest": 3}}, "structure": {"cell": {"a": 12.625, "b": 7.329, "c": 7.298, "beta": 124.98}, "sites": [["Bi", "2a", 0, 0, 0], ["Cm", "2b", 0, 0.9751, 0.5], ["Cm", "4c", 0.2458, 0.7282, 0.9994], ["Ru", "2a", 0, 0.4816, 0], ["Ru", "2b", 0, 0.4762, 0.5], ["Ru", "4c", 0.2492, 0.7272, 0.497], ["O", "4c", 0.0809, 0.4779, 0.8307], ["O", "4c", 0.1231, 0.2704, 0.1693], ["O", "4c", 0.1253, 0.272, 0.5825], ["O", "4c", 0.1248, 0.6862, 0.5831], ["O", "4c", 0.1256, 0.9828, 0.8745], ["O", "4c", 0.1271, 0.6791, 0.1713], ["O", "4c", 0.1714, 0.9778, 0.4215]], "relaxed_in": "r²SCAN", "starting_structure": "a guess, made by putting other elements into another crystal's structure, with its cell estimated from like compounds, by learned potentials and a fit to DFT's volumes"}, "ground_state": {"method": "r²SCAN", "program": "our DFT code", "energy_above_hull_meV_per_atom": 10, "magnetic_order": "antiferromagnetic"}, "notes_on_the_results": {"notes": ["The remaining notes are on the crystal's structure and ground state.", "The crystal's relaxation began in space group R-3m with 22 atoms in the primitive cell, and didn't keep that symmetry.", "The ground state's band edges weren't searched for again with spin–orbit coupling, so its gap with that may be too wide.", "Without a U, the gap in r²SCAN of a compound with moments on an open d shell can be several times too narrow."]}, "run_times": {"this_property": ["Our DFT code, r²SCAN single point with density of states (44 atoms, 48 k-points, 384-point k-mesh for the density of states, spin-polarised): 19 min on 16 vCPUs (Intel Xeon)."]}}